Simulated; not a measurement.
{"reaction": "SiCl(CH3)3 + HOSiH2OSiH2OH → Si(CH3)3(OSiH2OSiH2OH) + HCl", "site": "HOSiH2OSiH2OH stands for a pair of neighbouring silanols. The surface is silica.", "what": "Exchange. It was sought as a relay, in which the first OH binds to the molecule's centre and gives its H to the second OH, which gives its own to the ligand.", "about": "In area-selective deposition, unwanted growth often starts at a few sites or flaws of the surface that should stay bare. This is one first reaction at such a site, of a precursor, a fragment of one, an inhibitor, a co-reactant or a by-product. The second reactant is a small molecule that stands for one site of a surface, and its other groups only cap the bonds that would go on into the solid. It's free in the gas, so it lacks the solid's stiffness, crowding and neighbouring sites, and a cap that bends round and binds can set a value or a trend. Each molecule is taken as a monomer, though some dimerise, as many of Al's do. The entropies and rates are those of two free molecules, so they don't give a chance of sticking to a surface. The reaction was listed by rule, so the same pair may react faster in another way, and its molecules may never have been made. A complex may be held by a cap, and needn't be the lowest. Formulas show which atoms were joined at the start, and no multiple bonds.", "method": {"program": "PySCF 2.15.1, in Gaussian basis sets with density fitting. Elements beyond Kr have scalar-relativistic core potentials, and lighter ones no relativity.", "search": "The learned potential OrbMol-v2 searched each molecule's shapes, conformers and spins. It sought the path from random guesses with the bonds half made, and by drawing the free molecules together, and followed each saddle down on both sides. Isomers of one complex are taken to interconvert freely.", "structures": "The lowest few forms of each molecule and the lowest path's saddles were relaxed in ωB97X-D3(BJ), in def2-TZVP with def2-SVP on C and H. So were that path's intermediates, and the reactants' complex and the deepest one where the potential binds them by over 34 kJ/mol, in one whole spin. That functional also gave the harmonic vibrations (by finite differences), the dipoles, the Mayer bond orders and the Hirshfeld charges, whose free atoms are spherical, spin-restricted Hartree–Fock ones.", "energies": "Single points on those structures in def2-TZVPD, with no counterpoise correction. ωB97M-V is the main method, and each molecule has the spin that is lowest in it. Open shells are unrestricted, and so is a singlet saddle, pair's complex or molecule with a partly filled d shell, where ωB97X-D3(BJ) finds that lower. Those states were tested for stability only in that functional, from which the others start. The d⁰ molecules of Cr, Ru and Os were tested too, unless a doubt says otherwise, but are taken as open shells only where all four functionals prefer that by 8 kJ/mol or more, since exact exchange favours it. Other singlet molecules are restricted and untested. r²SCAN has no exact exchange, and usually puts barriers too low. Spin–orbit coupling is left out, but for the levels of free O, OH and halogen atoms, which are from separate first-order PBE0 runs in our DFT code.", "CCSD(T)": "On restricted Hartree–Fock orbitals with a frozen core, in def2-TZVPP, plus MP2's change on going to def2-QZVPP. It isn't extrapolated to a complete basis. Transition metals' outer s and p shells, and the d shells of Ga to Br and In to I, are correlated in these valence bases with no counterpoise correction, which overbinds their saddles and complexes (by up to 26 kJ/mol, or 39%, in a few tests in MP2).", "thermal_terms": "Ideal gases at 1 bar, of rigid rotors with unscaled harmonic vibrations, each in one conformer. The entropy of modes under about 100 cm⁻¹ is damped by Grimme's formula. All the methods share these terms."}, "known_errors": ["Against measurements on small molecules, ωB97M-V missed three of our five marks. Its reaction enthalpies are off by 7 kJ/mol on average (8%) in 27 cases with no transition metal, which passed, and by 20 (24%) in 14 with one, which missed. Its 16 rates of abstraction are off threefold on average, which passed. Its 12 other rates are off twentyfold, and their changes between like cases by 106%, which missed. The worst are its only two of transition metals: Ti(NMe2)4 with NH3 is ten million times too slow, for no known reason, and Fe(CO)4 with H2, which changes spin, 20,000 times too fast. Its 20 activation energies are off by 7 kJ/mol (42%), which missed. In that order CCSD(T), which lacks that Ti case, is off by 6%, 16%, elevenfold, eightfold and 21%. Four more cases have no calculated rate. Nearly all the rates are of silanes and germanes, and none is of Mo, W, Ru, Rh or Ir, nor of an exchange between centres, a silylation, an addition to an oxo or a transfer of O.", "In 47 random cases with a rate, most of them small, a separate search from other random starts gave one over ten times higher in 1 (2%), by 300,000 times, and over ten times lower in 2.", "DFT refines only the potential's lowest saddle for a stage, unless that fails. ", "No site's model was checked against a measurement on a surface. So a small difference between two sites may be chance."], "molecules": {"SiCl(CH3)3": {"spin": "singlet", "reacting_bonds": ["Si–Cl 2.08 Å, order 1.09"], "charges_e": ["Si +0.39"], "dipole_D": 2.32, "symmetry_number": 3}, "HOSiH2OSiH2OH": {"spin": "singlet", "reacting_bonds": ["H–O 0.97 Å, order 0.93", "H–O 0.96 Å, order 0.94"], "dipole_D": 2.44, "symmetry_number": 1}, "Si(CH3)3(OSiH2OSiH2OH)": {"spin": "singlet", "reacting_bonds": ["Si–O 1.66 Å, order 1.02", "H–O 0.96 Å, order 0.93"], "charges_e": ["Si +0.45"], "dipole_D": 2.82, "symmetry_number": 1}, "HCl": {"spin": "singlet", "reacting_bonds": ["H–Cl 1.28 Å, order 0.99"], "dipole_D": 1.26, "symmetry_number": 1}}, "reaction_enthalpy_at_298_K_kJ_mol": {"ωB97M-V": -16.6, "PW6B95-D3(BJ)": -18.0, "PBE0-D3(BJ)": -12.0, "r²SCAN-D4": -15.1, "CCSD(T)": -18.6, "range": "6.6 kJ/mol, 41% of their mean size", "signs": "agree"}, "of_which_zero_point_kJ_mol": -8.4, "reaction_entropy_at_298_K_J_mol_K": -33.1, "ωB97M-V_reaction_free_energy_at_1_bar_kJ_mol": {"100 °C": -3.5, "200 °C": 0.7, "300 °C": 5.0, "400 °C": 9.4}, "paths": [{"whole_spin": "singlet", "tries": 240, "path": "None was found, which doesn't show that the reaction is slow."}], "doubts": ["Only paths on which the neighbouring OH passes the proton on were sought here, and the direct one may be lower."], "run_times": ["search over shapes, conformers and spins, with the learned potential OrbMol-v2, 4 runs (2 to 23 atoms): 10 to 169 s each on 4 vCPUs (AMD EPYC, Intel Xeon).", "ωB97X-D3(BJ) relaxations and vibrations, and single points in four functionals, in PySCF, 2 runs (11 to 14 atoms): 267 to 279 s each on 8 vCPUs (AMD EPYC, Intel Xeon).", "ωB97X-D3(BJ) relaxations and vibrations, and single points in four functionals, in PySCF (23 atoms): 1,354 s on 16 vCPUs (AMD EPYC).", "ωB97X-D3(BJ) relaxations and vibrations, and single points in four functionals, in PySCF (2 atoms): 8 s on 4 vCPUs (AMD EPYC).", "search for a reaction's path, with the learned potential OrbMol-v2, 2 runs (25 atoms): 1,048 to 1,223 s each on 16 vCPUs (AMD EPYC, Intel Xeon).", "CCSD(T) in a triple-zeta basis, and MP2 in that and a quadruple-zeta one, in PySCF (14 atoms): 504 s on 16 vCPUs (AMD EPYC).", "CCSD(T) in a triple-zeta basis, and MP2 in that and a quadruple-zeta one, in PySCF (11 atoms): 599 s on 8 vCPUs (AMD EPYC).", "CCSD(T) in a triple-zeta basis, and MP2 in that and a quadruple-zeta one, in PySCF (23 atoms): 4,394 s on 32 vCPUs (AMD EPYC).", "CCSD(T) in a triple-zeta basis, and MP2 in that and a quadruple-zeta one, in PySCF (2 atoms): 4 s on 4 vCPUs (AMD EPYC)."]}